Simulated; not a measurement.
{"material": "Pnma NiSi(111) on P4₂/mnm GeO₂(100)", "family": "metals on semiconductors and insulators", "design": {"substrate": "GeO2", "film": "NiSi", "fit": 1}, "method": "One abrupt interface between two stoichiometric slabs in vacuum, at 0 K, with the film strained to the substrate. Indices are on the axes of each space group's standard setting. Each crystal was relaxed beforehand in r²SCAN+rVV10 in VASP. The learned potential PET-MAD ranked its faces and endings, and with D3 chose the arrangement, and but for magnetic metals and some other magnets set the film's thinning and inner displacements and each slab's far face, which DFT holds as they are. r²SCAN+rVV10 in our DFT code (PAW, 480 eV, dipole correction) relaxed up to 6 Å on each side of the interface, and the same atoms of each slab alone, for up to three pairs of endings. The values are those of the pair with the highest work of separation less the cost of its two cuts, which is the potential's less what the bare slabs gain in DFT. Band edges are those of the unstrained bulk crystals in HSE06, plus any spin–orbit shift from r²SCAN in VASP, lined up by the atoms' potentials in each slab's middle, and followed to the interface along any field there.", "check_against_measurements": {"summary": "The barriers were compared with published measurements on 249 pairs, whatever face was measured and with a pair's two barriers related by its measured gap, and were 0.45 eV off for electrons and 0.53 for holes (root mean square), with the largest misses on wide gaps. Their differences between two substrates under one metal beat predicting none, though for electrons only narrowly without the gaps of over 5 eV, but those between two metals on one substrate didn't: they were 0.44 eV off against 0.38, though 70% of those measured at 0.2 eV or more had the right sign. The works were compared with those of 62 pairs, mostly from liquid drops on ceramics or glass and then raised by 28% (the median by which the solid metals' calculated surface energies exceed their liquids' measured surface tensions), and were 0.76 J/m² too high on average, most of all on nitrides, SiC and diamond, and their differences were worse than predicting none (1.04 against 0.54 J/m²). The dipole is unchecked. Where two metals' barriers were calculated to differ by 0.65 eV or more, the measured difference was typically a third of that, so a ranking of metals is the calculation's, and may not hold in real contacts. The 25 electron barriers that were calculated at 0.6 eV or less, with 1.5 eV or more for holes, were 0.5 eV too low on average. About a fifth of the library was added after this comparison: most of its magnets, ordered alloys and semimetals, every crystal of over 24 atoms, and those with Pr, Nd or a noble gas. Eleven electron barriers with those metals, seven of them Cr's, were then 0.77 eV off, or 0.43 without Cr on BN, which was 2.2 eV too low. Three more were stopped unfinished.", "properties": {"electron barrier": {"bar": "missed, with an error in a change of substrate of 0.63 eV, against a bar of 0.40 and 1.31 for predicting no change", "least_change_taken_as_resolved": "0.65 eV"}, "hole barrier": {"bar": "missed, with an error in a change of substrate of 0.80 eV, against a bar of 0.40 and 1.71 for predicting no change", "least_change_taken_as_resolved": "0.8 eV"}}, "failed": {"a barrier's change between two metals on one substrate": "an error of 0.44 eV, against a bar of 0.40 and 0.38 for predicting no change", "work of separation": "an error in a change of 1.04 J/m², against a bar of 0.45 and 0.54 for predicting no change"}}, "known_limit": "Against measurements of liquid metals on crystals with a gap, this method's works of separation did worse than predicting no change. They are those of ideal, clean faces, and can be many times the measured ones, above all on diamond, SiC and nitrides.", "warnings": ["Nothing tests how far the two crystals would react in time, or whether this interface could be grown. Other faces, endings or oxygen contents can give very different values."], "caution": "Some of these results are doubtful; see the notes after them.", "substrate": {"formula": "GeO2", "space_group": "P4_2/mnm", "lattice_lengths_A": [4.4, 4.4, 2.875], "face": "(100)", "cells_in_the_ending": 1, "outer_planes_before_relaxing": "O, Ge at 0.9 Å, O at 1.7 Å, O at 2.2 Å", "on_the_relaxed_bare_face": "each element's outermost atom lies at a depth of 0.0 Å for O and 1.0 Å for Ge", "hse06_gap_eV": 3.75, "r2scan_rvv10_gap_without_spin_orbit_coupling_eV": 2.51, "spin_orbit_coupling_included": true, "bare_ionisation_energy_eV": 9.59, "bare_electron_affinity_eV": 5.84}, "film": {"formula": "NiSi", "space_group": "Pnma", "lattice_lengths_A": [5.109, 3.329, 5.567], "face": "(111)", "cells_in_the_ending": 1, "outer_planes_before_relaxing": "Ni, NiSi at 0.8 Å, NiSi₂ at 1.2 Å, Si at 1.5 Å (the cut goes through a plane of Ni₂, and leaves it partly filled, with Ni)", "on_the_relaxed_bare_face": "each element's outermost atom lies at a depth of 0.0 Å for Ni and 0.3 Å for Si", "note": "The lattice lengths are the unstrained crystal's, and the bare levels the strained film's.", "bare_work_function_eV": 4.84}, "fit": "2 cells of NiSi(111) on 6 of GeO₂(100), with [10-1] along [01-2], in 75.9 Å² and 224 atoms; the film is strained by +4.4% and −4.2% in the plane and +0.5% along its normal", "values": {"electron_barrier_eV": -0.02, "hole_barrier_eV": 3.77, "work_of_separation_J_per_m2": 1.42, "shortest_distance_across_A": 1.69, "interface_dipole_eV": -0.98}, "standard_errors": {"electron_barrier_eV": 0.2, "hole_barrier_eV": 0.2, "interface_dipole_eV": 0.2}, "definitions": {"electron_barrier_eV": "The substrate's conduction edge less the Fermi level.", "hole_barrier_eV": "The Fermi level less the substrate's valence edge.", "work_of_separation_J_per_m2": "The energy to part the interface into two relaxed slabs, with the film still strained.", "shortest_distance_across_A": "The shortest distance between an atom of the substrate and one of the film.", "interface_dipole_eV": "How far joining raises the film's levels against the substrate's, from where a common vacuum level puts them.", "standard_errors": "Rough allowances for tied endings, a field in a slab, charge in r²SCAN's bands or a semimetal's gap on the k-mesh. They aren't statistical, and leave out the method's own error."}, "search": ["the learned potential PET-MAD, with D3's dispersion, relaxed 48 placings of 3 pairs of endings, and has a work of separation of 1.58 J/m² for this one", "GeO₂ ends, before relaxing and in one cell of its face, in O, Ge at 0.9 Å, O at 1.7 Å, O at 2.2 Å", "NiSi ends, before relaxing and in one cell of its face, in Ni, NiSi at 0.8 Å, NiSi₂ at 1.2 Å, Si at 1.5 Å (the cut goes through a plane of Ni₂, and leaves it partly filled, with Ni)"], "other_endings": ["in the same DFT with NiSi ending in NiSi, NiSi₂ at 0.4 Å, Si at 0.8 Å, Ni₂ at 1.6 Å, which ranks 0.07 J/m² behind: electron barrier 0.18 eV, hole barrier 3.57 eV, dipole −1.17 eV and work of separation 1.40 J/m², with a bare work function of 4.86 eV for NiSi and Si–O nearest across (its joined cell's furthest atom, of Si, moved 1.02 Å; less sure, for charge in r²SCAN's own bands)", "in the same DFT with NiSi ending in Ni₂, NiSi at 1.1 Å, NiSi₂ at 1.4 Å, Si at 1.8 Å, which ranks 0.33 J/m² behind: electron barrier −0.08 eV, hole barrier 3.83 eV, dipole −1.26 eV and work of separation 1.14 J/m², with a bare work function of 4.50 eV for NiSi and Si–O nearest across (its joined cell's furthest atom, of O, moved 0.67 Å; less sure, for charge in r²SCAN's own bands and a negative barrier)"], "bonding": "shortest distance across 1.69 Å (Si–O, the film's atom first); contacts within 1.17 times their covalent radii and 0.7 Å of both atoms' shortest: Si–O 4.0 per nm² at 1.69–1.74 Å, Ni–O 2.6 per nm² at 1.91–2.18 Å, Ni–Ge 2.6 per nm² at 2.30 Å", "structure": {"cell_A": [[5.751, 4.4, 0.0], [-5.751, 8.799, 0.0], [0.0, 0.0, 44.8]], "symbols": "O Ge O O Ge O O Ge O O Ge O O Ge O O Ge O O Ge O O Ge O O Ge O O Ge O O Ge O O Ge O O Ge O O Ge O O Ge O O Ge O O Ge O O Ge O O Ge O O Ge O O Ge O O Ge O O Ge O O Ge O O Ge O O Ge O O Ge O O Ge O O Ge O O Ge O O Ge O O Ge O O Ge O O Ge O O Ge O O Ge O O Ge O O Ge O O Ge O O Ge O O Ge O O Ge O O Ge O O Ge O O Ge O O Ge O O Ge O O Ge O Ni Si Ni Si Si Ni Si Ni Ni Si Ni Si Si Ni Si Ni Ni Si Ni Si Si Ni Si Ni Ni Si Ni Si Si Ni Si Ni Ni Si Ni Si Si Ni Si Ni Ni Si Ni Si Si Ni Si Ni Ni Si Ni Si Si Ni Si Ni Ni Si Ni Si Si Ni Si Ni Ni Si Ni Si Si Ni Si Ni Ni Si Ni Si Si Ni Si Ni", "substrate_atoms": 144, "positions_from_the_learned_potential_A": [[-2.88, 6.0, 7.28], [-1.44, 6.52, 8.25], [-2.88, 7.6, 9.02], [-1.44, 5.32, 9.63], [-2.88, 4.4, 10.45], [-1.44, 7.94, 11.29], [-2.88, 5.74, 11.8], [-1.44, 6.6, 12.65], [-2.88, 7.46, 13.51], [-1.44, 5.26, 14.0], [2.88, 8.8, 14.85], [-1.44, 7.94, 15.71], [-2.88, 5.74, 16.2], [-1.44, 6.6, 17.05], [-2.88, 7.46, 17.91], [-1.44, 5.26, 18.39], [2.88, 8.8, 19.25], [-1.45, 7.96, 20.13], [-2.91, 5.71, 20.64], [-1.43, 6.59, 21.43], [-2.91, 7.5, 22.21], [-1.41, 5.5, 22.88], [-2.7, 4.49, 23.34], [-1.58, 7.96, 24.53], [-2.88, 10.4, 7.28], [-1.44, 10.92, 8.25], [2.88, 3.2, 9.02], [-1.44, 9.72, 9.63], [-2.88, 8.8, 10.45], [4.31, 3.54, 11.29], [-2.88, 10.14, 11.8], [-1.44, 11.0, 12.65], [2.88, 3.06, 13.51], [-1.44, 9.65, 14.0], [-2.88, 8.8, 14.85], [4.31, 3.54, 15.71], [-2.88, 10.14, 16.2], [-1.44, 11.0, 17.05], [2.88, 3.06, 17.91], [-1.44, 9.65, 18.39], [-2.88, 8.8, 19.25], [4.31, 3.56, 20.14], [-2.86, 10.16, 20.67], [-1.45, 11.07, 21.51], [2.85, 3.11, 22.39], [-1.45, 9.8, 23.0], [-2.88, 8.7, 23.52], [-1.05, 12.28, 24.78], [-0.0, 1.6, 7.28], [1.44, 2.12, 8.25], [0.0, 3.2, 9.02], [-4.31, 9.72, 9.63], [0.0, 0.0, 10.45], [1.44, 3.54, 11.29], [-0.0, 1.34, 11.8], [1.44, 2.2, 12.65], [-0.0, 3.06, 13.51], [-4.31, 9.65, 14.0], [0.0, 0.0, 14.85], [1.44, 3.54, 15.71], [0.0, 1.34, 16.2], [1.44, 2.2, 17.05], [-0.0, 3.06, 17.91], [-4.31, 9.65, 18.39], [0.0, 0.0, 19.25], [1.43, 3.57, 20.16], [0.02, 1.34, 20.67], [1.45, 2.25, 21.47], [-0.03, 3.03, 22.44], [-4.27, 9.76, 22.87], [0.03, 0.08, 23.7], [0.06, 1.68, 24.97], [-0.0, 6.0, 7.28], [1.44, 6.52, 8.25], [0.0, 7.6, 9.02], [1.44, 5.32, 9.63], [0.0, 4.4, 10.45], [1.44, 7.94, 11.29], [-0.0, 5.74, 11.8], [1.44, 6.6, 12.65], [0.0, 7.46, 13.51], [1.44, 5.26, 14.0], [0.0, 4.4, 14.85], [1.44, 7.94, 15.71], [-0.0, 5.74, 16.2], [1.44, 6.6, 17.05], [0.0, 7.46, 17.91], [1.44, 5.26, 18.39], [0.0, 4.4, 19.25], [1.43, 7.95, 20.12], [-0.02, 5.79, 20.55], [1.44, 6.57, 21.4], [0.01, 7.55, 22.27], [1.44, 5.43, 22.75], [-0.07, 3.47, 24.27], [0.83, 8.51, 25.17], [-0.0, 10.4, 7.28], [1.44, 10.92, 8.25], [0.0, 12.0, 9.02], [1.44, 9.72, 9.63], [0.0, 8.8, 10.45], [-4.31, 7.94, 11.29], [-0.0, 10.14, 11.8], [1.44, 11.0, 12.65], [-0.0, 11.85, 13.51], [1.44, 9.65, 14.0], [0.0, 8.8, 14.85], [-4.31, 7.94, 15.71], [-0.0, 10.14, 16.2], [1.44, 11.0, 17.05], [-0.0, 11.85, 17.91], [1.44, 9.65, 18.39], [0.0, 8.8, 19.25], [-4.32, 7.96, 20.12], [-0.02, 10.12, 20.69], [1.4, 11.04, 21.41], [0.03, 11.9, 22.35], [1.44, 9.69, 23.04], [-0.1, 8.68, 23.65], [-4.25, 8.1, 24.53], [2.87, 6.0, 7.28], [4.31, 6.52, 8.25], [2.88, 7.6, 9.02], [4.31, 5.32, 9.63], [2.88, 4.4, 10.45], [-1.44, 3.54, 11.29], [2.88, 5.74, 11.8], [4.31, 6.6, 12.65], [2.88, 7.46, 13.51], [4.31, 5.26, 14.0], [2.88, 4.4, 14.85], [-1.44, 3.54, 15.71], [2.88, 5.74, 16.2], [4.31, 6.6, 17.05], [2.88, 7.46, 17.91], [4.31, 5.26, 18.39], [2.88, 4.4, 19.25], [-1.41, 3.55, 20.14], [2.92, 5.75, 20.57], [-1.42, 2.18, 21.44], [2.9, 7.51, 22.23], [4.3, 5.28, 22.94], [2.67, 4.56, 23.64], [-1.88, 3.6, 24.65], [0.59, 9.24, 37.52], [2.75, 8.76, 37.19], [-1.81, 8.95, 36.88], [-3.77, 7.82, 36.82], [0.05, 0.61, 36.92], [3.84, 4.07, 36.56], [-0.59, 10.92, 36.46], [1.57, 10.31, 35.62], [1.82, 7.56, 35.39], [-1.73, 9.12, 34.66], [5.25, 4.92, 34.48], [-2.33, 5.84, 34.32], [-4.33, 7.82, 34.25], [-0.43, 10.96, 34.09], [0.81, 8.96, 33.88], [3.0, 8.3, 33.15], [-2.48, 7.78, 32.89], [-0.28, 0.56, 32.18], [0.94, 11.74, 31.97], [-0.9, 10.53, 31.8], [-2.9, 5.81, 31.77], [1.01, 9.0, 31.6], [-3.52, 9.17, 31.39], [-1.3, 8.56, 30.67], [4.7, 3.64, 30.39], [-4.6, 7.4, 29.68], [-3.34, 5.42, 29.49], [0.57, 8.58, 29.36], [-1.43, 10.49, 29.27], [-3.3, 9.25, 29.17], [-2.06, 7.25, 28.83], [-5.63, 8.72, 28.01], [0.43, 10.4, 27.92], [-3.08, 5.42, 27.21], [-1.97, 3.39, 26.94], [-3.63, 8.65, 27.0], [0.06, 8.57, 26.68], [3.7, 4.94, 26.71], [-0.77, 11.73, 26.33], [-4.25, 6.83, 25.94], [0.59, 2.64, 37.52], [2.75, 2.17, 37.19], [3.94, 6.75, 36.88], [1.98, 5.62, 36.82], [0.05, 7.21, 36.92], [-1.91, 6.27, 36.56], [-0.59, 4.32, 36.46], [1.57, 3.71, 35.62], [-3.93, 9.76, 35.39], [4.02, 6.92, 34.66], [-0.5, 7.12, 34.48], [3.42, 3.64, 34.32], [1.42, 5.62, 34.25], [-0.43, 4.36, 34.09], [0.81, 2.36, 33.88], [-2.75, 10.5, 33.15], [3.27, 5.58, 32.89], [-0.28, 7.16, 32.18], [0.94, 5.14, 31.97], [-0.9, 3.93, 31.8], [2.86, 3.61, 31.77], [1.01, 2.4, 31.6], [2.23, 6.97, 31.39], [4.42, 6.35, 30.65], [-1.04, 5.83, 30.39], [1.09, 5.14, 29.63], [2.36, 3.14, 29.47], [0.52, 1.84, 29.34], [-1.45, 3.88, 29.17], [2.43, 7.03, 29.11], [3.62, 4.99, 28.92], [0.15, 6.72, 28.17], [0.42, 3.64, 27.81], [2.52, 2.96, 27.12], [-1.87, 9.93, 27.07], [1.98, 6.36, 26.89], [-0.15, 1.76, 26.69], [-1.78, 7.28, 26.53], [-0.51, 5.29, 26.49], [1.46, 4.48, 25.62]], "relaxed_positions_A": [[-2.88, 6.0, 7.28], [-1.44, 6.52, 8.25], [-2.88, 7.6, 9.02], [-1.44, 5.32, 9.63], [-2.88, 4.4, 10.45], [-1.44, 7.94, 11.29], [-2.88, 5.74, 11.8], [-1.44, 6.6, 12.65], [-2.88, 7.46, 13.51], [-1.44, 5.26, 14.0], [2.88, 8.8, 14.85], [-1.44, 7.94, 15.71], [-2.88, 5.74, 16.2], [-1.44, 6.6, 17.05], [-2.88, 7.46, 17.91], [-1.44, 5.26, 18.39], [2.88, 8.8, 19.25], [-1.44, 7.94, 20.09], [-2.91, 5.72, 20.61], [-1.44, 6.58, 21.43], [-2.91, 7.51, 22.18], [-1.43, 5.46, 22.84], [-2.75, 4.48, 23.34], [-1.59, 7.92, 24.49], [-2.88, 10.4, 7.28], [-1.44, 10.92, 8.25], [2.88, 3.2, 9.02], [-1.44, 9.72, 9.63], [-2.88, 8.8, 10.45], [4.31, 3.54, 11.29], [-2.88, 10.14, 11.8], [-1.44, 11.0, 12.65], [2.88, 3.06, 13.51], [-1.44, 9.65, 14.0], [-2.88, 8.8, 14.85], [4.31, 3.54, 15.71], [-2.88, 10.14, 16.2], [-1.44, 11.0, 17.05], [2.88, 3.06, 17.91], [-1.44, 9.65, 18.39], [-2.88, 8.8, 19.25], [4.31, 3.55, 20.11], [-2.87, 10.15, 20.63], [-1.45, 11.06, 21.5], [2.86, 3.11, 22.35], [-1.46, 9.78, 22.95], [-2.9, 8.69, 23.54], [-1.1, 12.3, 24.74], [-0.0, 1.6, 7.28], [1.44, 2.12, 8.25], [0.0, 3.2, 9.02], [-4.31, 9.72, 9.63], [0.0, 0.0, 10.45], [1.44, 3.54, 11.29], [-0.0, 1.34, 11.8], [1.44, 2.2, 12.65], [0.0, 3.06, 13.51], [-4.31, 9.65, 14.0], [0.0, 0.0, 14.85], [1.44, 3.54, 15.71], [0.0, 1.34, 16.2], [1.44, 2.2, 17.05], [0.0, 3.06, 17.91], [-4.31, 9.65, 18.39], [0.0, 0.0, 19.25], [1.43, 3.56, 20.13], [0.02, 1.34, 20.62], [1.45, 2.24, 21.48], [-0.04, 3.02, 22.42], [-4.28, 9.75, 22.85], [0.01, 0.09, 23.72], [0.03, 1.66, 24.96], [-0.0, 6.0, 7.28], [1.44, 6.52, 8.25], [0.0, 7.6, 9.02], [1.44, 5.32, 9.63], [0.0, 4.4, 10.45], [1.44, 7.94, 11.29], [-0.0, 5.74, 11.8], [1.44, 6.6, 12.65], [0.0, 7.46, 13.51], [1.44, 5.26, 14.0], [0.0, 4.4, 14.85], [1.44, 7.94, 15.71], [0.0, 5.74, 16.2], [1.44, 6.6, 17.05], [0.0, 7.46, 17.91], [1.44, 5.26, 18.39], [0.0, 4.4, 19.25], [1.43, 7.93, 20.08], [-0.01, 5.77, 20.55], [1.44, 6.56, 21.42], [0.0, 7.54, 22.25], [1.45, 5.42, 22.76], [-0.07, 3.49, 24.28], [0.83, 8.61, 25.11], [-0.0, 10.4, 7.28], [1.44, 10.92, 8.25], [0.0, 12.0, 9.02], [1.44, 9.72, 9.63], [0.0, 8.8, 10.45], [-4.31, 7.94, 11.29], [-0.0, 10.14, 11.8], [1.44, 11.0, 12.65], [0.0, 11.85, 13.51], [1.44, 9.65, 14.0], [0.0, 8.8, 14.85], [-4.31, 7.94, 15.71], [0.0, 10.14, 16.2], [1.44, 11.0, 17.05], [0.0, 11.85, 17.91], [1.44, 9.65, 18.39], [0.0, 8.8, 19.25], [-4.33, 7.93, 20.08], [-0.03, 10.12, 20.65], [1.4, 11.01, 21.43], [0.01, 11.91, 22.31], [1.42, 9.68, 22.95], [-0.13, 8.68, 23.63], [-4.28, 8.05, 24.47], [2.87, 6.0, 7.28], [4.31, 6.52, 8.25], [2.88, 7.6, 9.02], [4.31, 5.32, 9.63], [2.88, 4.4, 10.45], [-1.44, 3.54, 11.29], [2.88, 5.74, 11.8], [4.31, 6.6, 12.65], [2.88, 7.46, 13.51], [4.31, 5.26, 14.0], [2.88, 4.4, 14.85], [-1.44, 3.54, 15.71], [2.88, 5.74, 16.2], [4.31, 6.6, 17.05], [2.88, 7.46, 17.91], [4.31, 5.26, 18.39], [2.88, 4.4, 19.25], [-1.41, 3.54, 20.11], [2.91, 5.75, 20.55], [-1.42, 2.16, 21.45], [2.89, 7.52, 22.18], [4.29, 5.28, 22.89], [2.69, 4.55, 23.67], [-1.92, 3.55, 24.59], [0.65, 9.15, 37.57], [2.81, 8.67, 37.23], [-1.75, 8.85, 36.93], [-3.71, 7.73, 36.86], [0.11, 0.51, 36.97], [3.9, 3.98, 36.61], [-0.53, 10.83, 36.51], [1.63, 10.22, 35.66], [1.89, 7.47, 35.44], [-1.67, 9.03, 34.71], [5.32, 4.83, 34.52], [-2.27, 5.75, 34.36], [-4.27, 7.73, 34.3], [-0.37, 10.86, 34.13], [0.87, 8.86, 33.93], [3.06, 8.21, 33.2], [-2.42, 7.69, 32.94], [-0.22, 0.47, 32.23], [1.0, 11.65, 32.02], [-0.84, 10.43, 31.85], [-2.84, 5.72, 31.82], [1.07, 8.9, 31.65], [-3.46, 9.08, 31.44], [-1.25, 8.48, 30.72], [4.75, 3.58, 30.44], [-4.55, 7.36, 29.7], [-3.29, 5.36, 29.51], [0.59, 8.56, 29.38], [-1.37, 10.43, 29.32], [-3.26, 9.22, 29.22], [-2.03, 7.2, 28.88], [-5.57, 8.72, 28.01], [0.46, 10.39, 27.97], [-3.07, 5.42, 27.2], [-1.93, 3.39, 26.99], [-3.56, 8.75, 27.03], [0.13, 8.6, 26.69], [3.71, 5.05, 26.79], [-0.78, 11.79, 26.32], [-4.26, 6.96, 26.04], [0.65, 2.55, 37.57], [2.81, 2.07, 37.23], [4.0, 6.65, 36.93], [2.04, 5.53, 36.86], [0.11, 7.11, 36.97], [-1.85, 6.18, 36.61], [-0.53, 4.23, 36.51], [1.63, 3.62, 35.66], [-3.87, 9.67, 35.44], [4.08, 6.83, 34.71], [-0.44, 7.03, 34.52], [3.48, 3.55, 34.36], [1.48, 5.53, 34.3], [-0.37, 4.27, 34.13], [0.87, 2.27, 33.93], [-2.69, 10.41, 33.2], [3.33, 5.49, 32.94], [-0.22, 7.07, 32.23], [1.0, 5.05, 32.02], [-0.84, 3.83, 31.85], [2.92, 3.52, 31.82], [1.07, 2.3, 31.65], [2.29, 6.88, 31.44], [4.49, 6.28, 30.7], [-1.0, 5.77, 30.44], [1.14, 5.12, 29.66], [2.39, 3.1, 29.49], [0.56, 1.82, 29.35], [-1.41, 3.82, 29.23], [2.48, 6.96, 29.15], [3.67, 4.94, 28.97], [0.18, 6.69, 28.2], [0.44, 3.66, 27.86], [2.54, 3.03, 27.09], [-1.82, 9.99, 27.1], [1.96, 6.46, 26.8], [-0.1, 1.78, 26.69], [-1.75, 7.31, 26.58], [-0.5, 5.31, 26.52], [1.47, 4.53, 25.62]], "largest_force_eV_per_A": 0.046}, "notes_on_the_results": {"warnings": ["The Fermi level has reached r²SCAN's own conduction band, whose carriers hold it back, so the barriers are less sure. The edges are read just behind the relaxed atoms.", "A negative barrier's size isn't reliable, since the edges were corrected after the charge had settled, and the k-mesh misses the band's extremum. It means that there is little or no barrier, and that the other is about the gap.", "The joined cell has rearranged, moving an atom of O in GeO₂ by 2.4 Å, and another search could end elsewhere.", "The crystals have begun to react or mix, and the values include that. These atoms have lost at least half of their shortest bonds to their own crystal, and are bonded to the other: 2 O of GeO₂ (from Ge to Si)."]}, "run_times": ["structure search with the learned potential PET-MAD and D3 (224 atoms): 714 s on 16 vCPUs (Intel Xeon).", "r²SCAN+rVV10 potentials and edges of a bulk crystal in our DFT code (6 atoms): 4 s on 16 vCPUs (AMD EPYC).", "HSE06 band edges of a bulk crystal in our DFT code (6 atoms): 5 s on 16 vCPUs (AMD EPYC).", "r²SCAN+rVV10 relaxation of a slab in our DFT code, 7 runs (80 to 224 atoms): 58 to 876 s each on 16 vCPUs (AMD EPYC, Intel Xeon).", "r²SCAN+rVV10 single point of a slab in our DFT code, 3 runs (224 atoms): 324 to 442 s each on 60 vCPUs (AMD EPYC).", "r²SCAN+rVV10 single point of a slab in our DFT code, 4 runs (80 to 144 atoms): 96 to 431 s each on 16 vCPUs (AMD EPYC, Intel Xeon)."]}